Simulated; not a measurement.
{"reaction": "SiI(CH3)2(N(CH3)2) + HI → SiI2(CH3)(N(CH3)2) + CH4", "what": "Protolysis in the gas: the I of HI takes the place of CH3 on Si, and that leaves with its H.", "about": "One reaction of two uncharged molecules in the gas. The first is a precursor for atomic layer or chemical vapour deposition, a fragment of one or the product of its earlier exchanges, and the other a co-reactant, etchant, by-product or radical that it may meet. Such reactions run where doses overlap, and are only analogues of those on a surface. The reaction was listed by rule, so the same pair may react faster in another way, and its molecules may never have been made. Each is taken as a monomer, though some, such as BH3 and many of Al's, dimerise. Formulas show which atoms are joined, and no multiple bonds.", "method": {"program": "PySCF 2.15.1, in Gaussian basis sets with density fitting. Elements beyond Kr have scalar-relativistic core potentials, and lighter ones no relativity.", "search": "The learned potential OrbMol-v2 searched each molecule's shapes, conformers and spins. It sought the path from random guesses with the bonds half made, and by drawing the free molecules together, and followed each saddle down on both sides. Isomers of one complex are taken to interconvert freely.", "structures": "The lowest few forms of each molecule and the lowest path's saddles were relaxed in ωB97X-D3(BJ), in def2-TZVP with def2-SVP on C and H. So were that path's intermediates, and the reactants' complex and the deepest one where the potential binds them by over 34 kJ/mol, in one whole spin. That functional also gave the harmonic vibrations (by finite differences), the dipoles, the Mayer bond orders and the Hirshfeld charges, whose free atoms are spherical, spin-restricted Hartree–Fock ones.", "energies": "Single points on those structures in def2-TZVPD, with no counterpoise correction. ωB97M-V is the main method, and each molecule has the spin that is lowest in it. Open shells are unrestricted, and so is a singlet saddle, pair's complex or molecule with a partly filled d shell, where ωB97X-D3(BJ) finds that lower. Those states were tested for stability only in that functional, from which the others start. The d⁰ molecules of Cr, Ru and Os were tested too, unless a doubt says otherwise, but are taken as open shells only where all four functionals prefer that by 8 kJ/mol or more, since exact exchange favours it. Other singlet molecules are restricted and untested. r²SCAN has no exact exchange, and usually puts barriers too low. Spin–orbit coupling is left out, but for the levels of free O, OH and halogen atoms, which are from separate first-order PBE0 runs in our DFT code.", "CCSD(T)": "On restricted Hartree–Fock orbitals with a frozen core, in def2-TZVPP, plus MP2's change on going to def2-QZVPP. It isn't extrapolated to a complete basis. Transition metals' outer s and p shells, and the d shells of Ga to Br and In to I, are correlated in these valence bases with no counterpoise correction, which overbinds their saddles and complexes (by up to 26 kJ/mol, or 39%, in a few tests in MP2).", "thermal_terms": "Ideal gases at 1 bar, of rigid rotors with unscaled harmonic vibrations, each in one conformer. The entropy of modes under about 100 cm⁻¹ is damped by Grimme's formula. All the methods share these terms.", "rates": "Transition-state theory from the free reactants over each saddle, with Eckart's tunnelling. That is in series with their meeting, as hard spheres 5 Å across, and with the products' parting, by detailed balance with such a meeting (or for a single product, with its falling apart at kT/h). They're forward rates, in the limit of high pressure, with any complex in a steady state. An error of 10 kJ/mol changes one eightfold at 300 °C. The shared entropies' error can be tenfold too, and isn't in the spread."}, "known_errors": ["Against measurements on small molecules, ωB97M-V missed three of our five marks. Its reaction enthalpies are off by 7 kJ/mol on average (8%) in 27 cases with no transition metal, which passed, and by 20 (24%) in 14 with one, which missed. Its 16 rates of abstraction are off threefold on average, which passed. Its 12 other rates are off twentyfold, and their changes between like cases by 106%, which missed. The worst are its only two of transition metals: Ti(NMe2)4 with NH3 is ten million times too slow, for no known reason, and Fe(CO)4 with H2, which changes spin, 20,000 times too fast. Its 20 activation energies are off by 7 kJ/mol (42%), which missed. In that order CCSD(T), which lacks that Ti case, is off by 6%, 16%, elevenfold, eightfold and 21%. Four more cases have no calculated rate. Nearly all the rates are of silanes and germanes, and none is of Mo, W, Ru, Rh or Ir, nor of an exchange between centres, a silylation, an addition to an oxo or a transfer of O.", "In 47 random cases with a rate, most of them small, a separate search from other random starts gave one over ten times higher in 1 (2%), by 300,000 times, and over ten times lower in 2.", "DFT refines only the potential's lowest saddle for a stage, unless that fails. "], "molecules": {"SiI(CH3)2(N(CH3)2)": {"spin": "singlet", "reacting_bonds": ["Si–C 1.86 Å, order 1.18"], "charges_e": ["Si +0.37"], "dipole_D": 2.62, "symmetry_number": 1}, "HI": {"spin": "singlet", "reacting_bonds": ["H–I 1.61 Å, order 0.99"], "dipole_D": 0.51, "symmetry_number": 1}, "SiI2(CH3)(N(CH3)2)": {"spin": "singlet", "reacting_bonds": ["Si–I 2.42 Å, order 1.14"], "charges_e": ["Si +0.32"], "dipole_D": 2.74, "symmetry_number": 1}, "CH4": {"spin": "singlet", "reacting_bonds": ["H–C 1.10 Å, order 1.00"], "dipole_D": 0.0, "symmetry_number": 12}}, "reaction_enthalpy_at_298_K_kJ_mol": {"ωB97M-V": -73.5, "PW6B95-D3(BJ)": -82.6, "PBE0-D3(BJ)": -79.9, "r²SCAN-D4": -77.6, "CCSD(T)": -78.0, "range": "9.1 kJ/mol, 12% of their mean size", "signs": "agree"}, "of_which_zero_point_kJ_mol": 8.8, "reaction_entropy_at_298_K_J_mol_K": -2.1, "ωB97M-V_reaction_free_energy_at_1_bar_kJ_mol": {"100 °C": -72.4, "200 °C": -71.6, "300 °C": -70.6, "400 °C": -69.4}, "paths": [{"whole_spin": "singlet", "tries": 224, "path": "The lowest found. A lower one may exist.", "stages": [{"saddle_between": "the reactants' complex and the products' complex, by descents in DFT", "imaginary_mode_cm-1": "161i", "enthalpy_over_the_free_reactants_at_298_K_kJ_mol": {"ωB97M-V": 164.7, "PW6B95-D3(BJ)": 155.7, "PBE0-D3(BJ)": 150.6, "r²SCAN-D4": 154.9, "range": "14.1 kJ/mol, 9% of their mean size", "signs": "agree"}, "of_which_zero_point_kJ_mol": 10.0, "entropy_at_298_K_J_mol_K": -151.5, "parting": ["Si–C 2.22 Å, order 0.52", "H–I 2.26 Å, order 0.37"], "forming": ["Si–I 3.50 Å, order 0.14", "H–C 1.20 Å, order 0.59"], "other_bonds_between_the_two": ["Si–H 1.93 Å, order 0.16"], "charge_on_the_first_reactants_atoms_e": 0.48, "structure_Å": "C 0.00 0.00 0.00; H 0.36 0.72 0.75; H 0.28 -1.01 0.34; H -1.11 0.06 -0.02; N 0.57 0.27 -1.32; C 0.09 -0.66 -2.32; H 0.58 -0.47 -3.29; H -1.00 -0.59 -2.46; H 0.33 -1.70 -2.02; Si 1.21 1.80 -1.65; C 2.00 2.54 -0.16; H 1.29 3.15 0.41; H 2.82 3.20 -0.48; H 2.39 1.72 0.46; C -0.78 2.71 -2.05; H -1.34 3.61 -2.36; H -1.14 2.41 -1.06; H -0.95 1.95 -2.82; I 2.38 1.75 -3.72; I 1.49 5.24 -2.28; H 0.20 3.39 -2.10"}]}], "rates": {"°C": [100, 200, 300, 400], "log10_rate_constant_cm3_per_molecule_and_s": {"ωB97M-V": [-37.4, -32.4, -29.2, -26.9], "PW6B95-D3(BJ)": [-36.2, -31.4, -28.4, -26.2], "PBE0-D3(BJ)": [-35.5, -30.9, -27.9, -25.8], "r²SCAN-D4": [-36.1, -31.4, -28.3, -26.1], "range": [1.9, 1.5, 1.3, 1.1]}, "ωB97M-V_log10_chance_per_collision": [-27.8, -22.9, -19.7, -17.4], "ωB97M-V_limited_at_300_°C_by": "a saddle", "ωB97M-V_tunnelling_factor_at_the_highest_saddle": [1.0, 1.0, 1.0, 1.0]}, "run_times": ["search over shapes, conformers and spins, with the learned potential OrbMol-v2, 4 runs (2 to 19 atoms): 7 to 75 s each on 4 vCPUs (AMD EPYC, Intel Xeon).", "ωB97X-D3(BJ) relaxations and vibrations, and single points in four functionals, in PySCF, 2 runs (16 to 19 atoms): 811 to 899 s each on 8 vCPUs (AMD EPYC).", "ωB97X-D3(BJ) relaxations and vibrations, and single points in four functionals, in PySCF, 2 runs (2 to 5 atoms): 11 to 15 s each on 4 vCPUs (AMD EPYC).", "search for a reaction's path, with the learned potential OrbMol-v2, 2 runs (21 atoms): 977 to 1,179 s each on 16 vCPUs (AMD EPYC).", "ωB97X-D3(BJ) saddle search and vibrations, and single points in four functionals, in PySCF (21 atoms): 5,000 s on 8 vCPUs (AMD EPYC).", "CCSD(T) in a triple-zeta basis, and MP2 in that and a quadruple-zeta one, in PySCF, 2 runs (16 to 19 atoms): 2,574 to 3,065 s each on 32 vCPUs (Intel Xeon).", "CCSD(T) in a triple-zeta basis, and MP2 in that and a quadruple-zeta one, in PySCF, 2 runs (2 to 5 atoms): 5 to 7 s each on 4 vCPUs (AMD EPYC)."]}